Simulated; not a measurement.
{"formula": "KVPS5", "space_group": "C2/m", "property": "effective masses", "method": {"name": "r²SCAN+rVV10 without spin–orbit coupling or phonons, as the bare bands' conductivity masses, averaged over each edge's carriers at 300 K", "program": "The DFT code and BoltzTraP2 26.3.1"}, "notes": ["A carrier's mass is the harmonic mean over directions.", "The distance to the next band is the least at one k-point, among the states within 0.1 eV of the edge.", "A density-of-states mass is that of one band with both spins which would hold as many carriers.", "The moments are held in their order, which a real crystal may have lost at 300 K. Another order, even of nearly the same energy, can halve or double a heavy mass.", "Values are capped at 50 mₑ. A heavier mass is only rough, and the interpolation's noise can make it far too light.", "Coordinates of k are in the reciprocal axes of the conventional cell.", "The remaining notes are on the crystal's structure and ground state.", "r²SCAN+rVV10 can choose the wrong magnetic order, or give one to a crystal that really has none."], "caution": "Some of these results are doubtful; see the notes after them.", "structure": {"cell": {"a": 17.452, "b": 6.872, "c": 6.353, "beta": 98.47}, "sites": [["K", "4i", 0.2339, 0, 0.235], ["V", "4g", 0, 0.2116, 0], ["P", "4i", 0.3666, 0, 0.7901], ["S", "4i", 0.0627, 0, 0.8228], ["S", "4i", 0.2512, 0, 0.7432], ["S", "4i", 0.4176, 0, 0.106], ["S", "8j", 0.0851, 0.2603, 0.3295]], "relaxed_in": "r²SCAN+rVV10", "starting_structure": "a guess, made by putting other elements into another crystal's structure, and relaxing or resizing it with learned potentials"}, "values": {"electron_mass_mₑ": 4.9, "electron_masses_by_direction_mₑ": {"along b": 1.7, "at 2° from c": "over 50", "at 2° from the normal to the bc plane": "over 50"}, "electron_density_of_states_mass_mₑ": 6.3, "effective_density_of_conduction_states_at_300_K_per_cm3": 4e+20, "conduction_bottom_at": "zone-boundary point k = (0.5, 0.5, −0.5)", "distance_to_the_next_conduction_band_of_its_spin_eV": 0.22, "distance_to_the_conduction_bottom_of_the_other_spin_eV": 0.67, "hole_mass_mₑ": 2.5, "hole_masses_by_direction_mₑ": {"along b": 1.0, "at 20° from the normal to the ab plane": 6.2, "at 20° from a": 17}, "hole_density_of_states_mass_mₑ": 2.1, "effective_density_of_valence_states_at_300_K_per_cm3": 7.9e+19, "valence_top_at": "zone-boundary point k = (0, 0, 0.5)", "distance_to_the_next_valence_band_of_its_spin_eV": 0.63, "distance_to_the_valence_top_of_the_other_spin_eV": 0.92}, "ground_state": {"method": "r²SCAN+rVV10", "program": "dft", "energy_above_hull_meV_per_atom": 0, "magnetic_order": "ferromagnetic", "kind_of_order_is_decided_in_this_method": false}, "notes_on_the_results": {"notes": ["Electrons, whose edge lies at the zone-boundary point k = (0.5, 0.5, −0.5): 1.67 mₑ along b, 170 at 2° from c and 1200 at 2° from the normal to the bc plane, with a harmonic mean of 4.94. Their density-of-states mass, that of one band with both spins which would hold as many carriers as all their valleys do, is 6.34 mₑ. At the edge's own wavevector, the next band of its spin lies 0.53 eV higher. Among the states within 0.1 eV of the edge, that vertical distance falls to about 0.22 eV. The other spin's edge lies about 0.67 eV higher.", "HSE06 puts the conduction bottom at zone-boundary point k = (1, 0, 0), so the electrons' masses may differ from these.", "The gap of these bands, 0.19 eV, is well under HSE06's, 1.37, but HSE06 can overstate the gaps of such compounds, so either may be the nearer.", "The real crystal may be a metal, without these band edges.", "The remaining notes are on the crystal's structure and ground state.", "The magnetic order is undecided, since the lowest states are too close to rank with confidence.", "Calculated moments can open a gap as narrow as this crystal's in one that is really a metal, as r²SCAN's do in TaSe₂, though a real gap may also be wider."], "on_the_method": {"known_error": "We have no test on magnets or on bands as narrow as its electrons', whose masses depend strongly on the functional, and whose real carriers often hop as small polarons."}}, "run_times": {"this_property": ["r²SCAN+rVV10 single point with band energies, 6 runs (16 atoms, 120 k-points, spin-polarised): from 7 s (bands at 1 k-point) to 59 s (bands at 320 k-points) on 16 vCPUs, summing to 3.2 min.", "BoltzTraP2, band interpolation and Boltzmann transport (16 atoms, 4 bands, 370 irreducible k-points): 6 s on 4 vCPUs (AMD EPYC).", "Together these used 52 vCPU-minutes."]}}